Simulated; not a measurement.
{"series": "Single impacts of Ar at 50 eV on β-Si₃N₄(0001), along the normal, aimed at point 1 of an evenly scattered sequence", "what_changes": "the surface's ending or coverage, and with it the atoms at the aim", "about": "These values are gathered from the members' own records, and the series may have further members that aren't given here. A pair of members is compared in the methods that have both. The methods disagree on it if two put it in opposite orders, each by more than any stated margin, and it's otherwise too close to tell if one is within that margin. Signs are counted likewise. A percentage is null where the mean size is within the margin. Agreement between methods doesn't show that they're right.", "quantities": [{"quantity": "the share of its energy that the projectile takes away, in %", "methods_and_checks": ["Each value is from one trajectory of a neutral atom into a slab at rest, by Born–Oppenheimer dynamics in VASP in the functional that is named. It hasn't been checked against measurements. The periodic cells are small, which can change what leaves and the damage. Such cells were tested against much larger ones with Ar, on a learned potential. Where either cell lost an atom off its top, both lost as many in about 70%. The counts of broken bonds differed by 28% of their mean. Bonds are judged by distance."], "members": [{"member": "a rearranged form of bare β-Si₃N₄(0001)", "note": "In r²SCAN: The Ar is reflected, and keeps 2.82 eV (5.6% of its energy). Nothing else leaves within 298 fs. No bond is left broken or new.", "r²SCAN": 5.6}, {"member": "β-Si₃N₄(0001) with 6.0 F and 6.0 NH per nm²", "note": "In r²SCAN: The Ar is reflected, and keeps 4.13 eV (8.3% of its energy). Knocked off the top: H. Once relaxed, the slab's remaining atoms are within 0.2 Å of their places, and no bond between them is broken or new.", "r²SCAN": 8.3}, {"member": "β-Si₃N₄(0001) with 6.0 NH₂ and 6.0 NH per nm²", "note": "In r²SCAN: The Ar is reflected, and keeps 5.09 eV (10.2% of its energy). Nothing else leaves within 283 fs. No bond is left broken or new. Its own record lists a doubt.", "r²SCAN": 10.2}, {"member": "β-Si₃N₄(0001) with 6.0 OH and 6.0 NH per nm²", "note": "In r²SCAN: The Ar is reflected, and keeps 6.02 eV (12.0% of its energy). Nothing else leaves within 326 fs. Once relaxed, atoms of the slab that have moved by over 1 Å: 1 N and 4 H (the deepest began 0.2 Å beneath the host's top). The furthest move is 1.78 Å. Bonds between its remaining atoms that are broken: 1 Si–N and 1 N–H. New ones: 1 N–N and 1 Si–H (1.49 to 1.53 Å). Its own record lists a doubt.", "r²SCAN": 12.0}, {"member": "β-Si₃N₄(0001) with 6.0 Si–H and 6.0 NH per nm²", "note": "In r²SCAN: The Ar is reflected, and keeps 3.29 eV (6.6% of its energy). Knocked off the top: H. Once relaxed, atoms of the slab that have moved by over 1 Å: 3 N and 1 H (the deepest began 1.6 Å beneath the host's top), of which 2 took a like atom's place. The furthest move is 2.86 Å. Bonds between its remaining atoms that are broken: 4 Si–N. New ones: 3 Si–N and 1 N–N (1.46 to 1.74 Å). Its own record lists a doubt.", "r²SCAN": 6.6}, {"member": "β-Si₃N₄(0001) with 6.0 NH₂ and 6.0 NH per nm², after adding 2.7 HCl per nm²", "note": "In r²SCAN: The Ar is still trapped at the end, and once relaxed lies 2.8 Å beneath the host's top, 2.28 Å from the nearest H. Nothing leaves within 295 fs. Once relaxed, atoms of the slab that have moved by over 1 Å: 2 Si, 2 N and 5 H (the deepest began 2.9 Å beneath the host's top), of which 2 took a like atom's place (2 with no change of bonds, as when a group turns). The furthest move is 4.42 Å. Bonds between its remaining atoms that are broken: 3 Si–N and 2 N–H. New ones: 3 Si–N and 2 N–H (1.00 to 2.17 Å). Its own record lists a doubt.", "r²SCAN": 0.0}, {"member": "β-Si₃N₄(0001) with 6.0 NH₂ and 6.0 NH per nm², after 4.0 exchanges per nm² of NH₂ for F", "note": "In r²SCAN: The Ar hasn't left by the end, when it's 0.5 Å beneath the host's top, with 1.9 eV of kinetic energy. Once relaxed it lies 1.7 Å above the host's top, 3.20 Å from the nearest H. Nothing leaves within 316 fs. Once relaxed, atoms of the slab that have moved by over 1 Å: 2 Si, 4 N, 2 F and 6 H (the deepest began 2.9 Å beneath the host's top), of which 3 took a like atom's place (1 with no change of bonds, as when a group turns). The furthest move is 4.11 Å. Bonds between its remaining atoms that are broken: 5 Si–N, 2 N–H and 1 Si–F. New ones: 5 Si–N, 1 N–H and 1 F–H (1.03 to 1.96 Å). Still in the cell, but no longer within a bond's length of the slab: HF. Its own record lists a doubt."}, {"member": "β-Si₃N₄(0001) with 6.0 NH₂ and 6.0 NH per nm², after adding 5.3 HCl per nm²", "note": "In r²SCAN: The Ar goes right through the slab, and keeps 3.40 eV (6.8% of its energy). Nothing else leaves within 399 fs. The impact reaches the slab's back, so the slab wasn't relaxed. Its own record lists a doubt."}, {"member": "β-Si₃N₄(0001) with 6.0 NH₂ and 6.0 NH per nm², after 6.0 exchanges per nm² of NH₂ for Cl", "note": "In r²SCAN: The Ar is reflected, and keeps 4.40 eV (8.8% of its energy). Knocked off the top: H. Once relaxed, atoms of the slab that have moved by over 1 Å: 1 N (it began 0.1 Å beneath the host's top). The furthest move is 2.23 Å. Bonds between its remaining atoms that are broken: 1 Si–N. New ones: 2 Si–N and 1 N–N (1.61 to 1.92 Å). Its own record lists a doubt.", "r²SCAN": 8.8}]}, {"quantity": "the projectile's greatest depth beneath the top layer of Si atoms, in Å", "methods_and_checks": ["Each value is from one trajectory of a neutral atom into a slab at rest, by Born–Oppenheimer dynamics in VASP in the functional that is named. It hasn't been checked against measurements. That layer's height is the one above which the slab at rest has about one such atom per 30 Å²."], "members": [{"member": "a rearranged form of bare β-Si₃N₄(0001)", "note": "Its highest Si, which is bonded to 4 N, lies 0.1 Å above that layer, and its highest atom of any kind 0.7 Å.", "r²SCAN": 0.45}, {"member": "β-Si₃N₄(0001) with 6.0 F and 6.0 NH per nm²", "note": "Its highest Si, which is bonded to 3 N and 1 F, lies 0.0 Å above that layer, and its highest atom of any kind 1.3 Å.", "r²SCAN": 0.89}, {"member": "β-Si₃N₄(0001) with 6.0 NH₂ and 6.0 NH per nm²", "note": "Its highest Si, which is bonded to 4 N, lies 0.0 Å above that layer, and its highest atom of any kind 2.3 Å. Its own record lists a doubt.", "r²SCAN": 0.45}, {"member": "β-Si₃N₄(0001) with 6.0 OH and 6.0 NH per nm²", "note": "Its highest Si, which is bonded to 3 N and 1 O, lies 0.0 Å above that layer, and its highest atom of any kind 1.3 Å. Its own record lists a doubt.", "r²SCAN": 0.46}, {"member": "β-Si₃N₄(0001) with 6.0 Si–H and 6.0 NH per nm²", "note": "Its highest Si, which is bonded to 3 N and 1 H, lies 0.0 Å above that layer, and its highest atom of any kind 1.2 Å. Its own record lists a doubt.", "r²SCAN": 1.06}, {"member": "β-Si₃N₄(0001) with 6.0 NH₂ and 6.0 NH per nm², after adding 2.7 HCl per nm²", "note": "Its highest Si, which is bonded to 4 N, lies 0.0 Å above that layer, and its highest atom of any kind 5.8 Å. Its own record lists a doubt.", "r²SCAN": 1.2}, {"member": "β-Si₃N₄(0001) with 6.0 NH₂ and 6.0 NH per nm², after 4.0 exchanges per nm² of NH₂ for F", "note": "Its highest Si, which is bonded to 4 N, lies 0.1 Å above that layer, and its highest atom of any kind 2.3 Å. Its own record lists a doubt.", "r²SCAN": 1.36}, {"member": "β-Si₃N₄(0001) with 6.0 NH₂ and 6.0 NH per nm², after adding 5.3 HCl per nm²", "note": "It goes right through the slab. Its highest Si, which is bonded to 4 N, lies 0.1 Å above that layer, and its highest atom of any kind 5.7 Å. Its own record lists a doubt."}, {"member": "β-Si₃N₄(0001) with 6.0 NH₂ and 6.0 NH per nm², after 6.0 exchanges per nm² of NH₂ for Cl", "note": "Its highest Si, which is bonded to 1 Cl and 3 N, lies 0.0 Å above that layer, and its highest atom of any kind 1.8 Å. Its own record lists a doubt.", "r²SCAN": 1.01}]}, {"quantity": "the greatest kinetic energy of any of the slab's atoms, in eV", "methods_and_checks": ["Each value is from one trajectory of a neutral atom into a slab at rest, by Born–Oppenheimer dynamics in VASP in the functional that is named. It hasn't been checked against measurements."], "members": [{"member": "a rearranged form of bare β-Si₃N₄(0001)", "r²SCAN": 14.96}, {"member": "β-Si₃N₄(0001) with 6.0 F and 6.0 NH per nm²", "r²SCAN": 10.39}, {"member": "β-Si₃N₄(0001) with 6.0 NH₂ and 6.0 NH per nm²", "note": "Its own record lists a doubt.", "r²SCAN": 13.91}, {"member": "β-Si₃N₄(0001) with 6.0 OH and 6.0 NH per nm²", "note": "Its own record lists a doubt.", "r²SCAN": 16.86}, {"member": "β-Si₃N₄(0001) with 6.0 Si–H and 6.0 NH per nm²", "note": "Its own record lists a doubt.", "r²SCAN": 11.69}, {"member": "β-Si₃N₄(0001) with 6.0 NH₂ and 6.0 NH per nm², after adding 2.7 HCl per nm²", "note": "Its own record lists a doubt.", "r²SCAN": 5.54}, {"member": "β-Si₃N₄(0001) with 6.0 NH₂ and 6.0 NH per nm², after 4.0 exchanges per nm² of NH₂ for F", "note": "Its own record lists a doubt.", "r²SCAN": 8.92}, {"member": "β-Si₃N₄(0001) with 6.0 NH₂ and 6.0 NH per nm², after adding 5.3 HCl per nm²", "note": "Its own record lists a doubt.", "r²SCAN": 6.13}, {"member": "β-Si₃N₄(0001) with 6.0 NH₂ and 6.0 NH per nm², after 6.0 exchanges per nm² of NH₂ for Cl", "note": "Its own record lists a doubt.", "r²SCAN": 12.28}]}, {"quantity": "the potential energy at the step with the greatest force on the projectile, in eV", "methods_and_checks": ["Single points in VASP on structures from one r²SCAN trajectory for each member, counted from the slab at rest and the projectile far away. All the methods share those structures, and what an impact leaves is partly chance, so their agreement doesn't make a jump between members a trend. No such energy has been checked against a measurement."], "members": [{"member": "a rearranged form of bare β-Si₃N₄(0001)", "r²SCAN": 24.3, "r²SCAN+rVV10": 24.12, "PBEsol": 23.37, "RPBE": 25.0}, {"member": "β-Si₃N₄(0001) with 6.0 F and 6.0 NH per nm²", "r²SCAN": 11.81, "r²SCAN+rVV10": 11.64, "PBEsol": 11.05, "RPBE": 12.17}, {"member": "β-Si₃N₄(0001) with 6.0 NH₂ and 6.0 NH per nm²", "note": "Its own record lists a doubt.", "r²SCAN": 15.39, "r²SCAN+rVV10": 15.17, "PBEsol": 14.26, "RPBE": 15.65}, {"member": "β-Si₃N₄(0001) with 6.0 OH and 6.0 NH per nm²", "note": "Its own record lists a doubt.", "r²SCAN": 15.52, "r²SCAN+rVV10": 15.32, "PBEsol": 14.45, "RPBE": 15.83}, {"member": "β-Si₃N₄(0001) with 6.0 Si–H and 6.0 NH per nm²", "note": "Its own record lists a doubt.", "r²SCAN": 11.4, "r²SCAN+rVV10": 11.24, "PBEsol": 10.62, "RPBE": 11.64}, {"member": "β-Si₃N₄(0001) with 6.0 NH₂ and 6.0 NH per nm², after adding 2.7 HCl per nm²", "note": "Its own record lists a doubt.", "r²SCAN": 12.55, "r²SCAN+rVV10": 12.3, "PBEsol": 11.6, "RPBE": 13.3}, {"member": "β-Si₃N₄(0001) with 6.0 NH₂ and 6.0 NH per nm², after 4.0 exchanges per nm² of NH₂ for F", "note": "Its own record lists a doubt.", "r²SCAN": 20.6, "r²SCAN+rVV10": 20.41, "PBEsol": 19.72, "RPBE": 21.25}, {"member": "β-Si₃N₄(0001) with 6.0 NH₂ and 6.0 NH per nm², after adding 5.3 HCl per nm²", "note": "Its own record lists a doubt.", "r²SCAN": 9.53, "r²SCAN+rVV10": 9.34, "PBEsol": 8.91, "RPBE": 10.15}, {"member": "β-Si₃N₄(0001) with 6.0 NH₂ and 6.0 NH per nm², after 6.0 exchanges per nm² of NH₂ for Cl", "note": "Its own record lists a doubt.", "r²SCAN": 18.33, "r²SCAN+rVV10": 18.11, "PBEsol": 17.19, "RPBE": 18.73}], "agreement": {"margin": 0.2, "all methods": {"on_each_member's_sign": {"agree": 9, "disagree": 0}, "on_each_pair's_order": {"agree": 35, "disagree": 0, "too_close_to_tell": 1}}, "r²SCAN+rVV10 against r²SCAN": {"on_each_member's_sign": {"agree": 9, "disagree": 0}, "on_each_pair's_order": {"agree": 35, "disagree": 0, "too_close_to_tell": 1}, "mean_difference": -0.198, "mean_absolute_difference_as_percent_of_the_mean_size": 1.3, "mean_absolute_difference_in_changes_between_members_as_percent_of_their_mean_size": 0.6}, "PBEsol against r²SCAN": {"on_each_member's_sign": {"agree": 9, "disagree": 0}, "on_each_pair's_order": {"agree": 35, "disagree": 0, "too_close_to_tell": 1}, "mean_difference": -0.918, "mean_absolute_difference_as_percent_of_the_mean_size": 5.9, "mean_absolute_difference_in_changes_between_members_as_percent_of_their_mean_size": 3.7}, "RPBE against r²SCAN": {"on_each_member's_sign": {"agree": 9, "disagree": 0}, "on_each_pair's_order": {"agree": 35, "disagree": 0, "too_close_to_tell": 1}, "mean_difference": 0.477, "mean_absolute_difference_as_percent_of_the_mean_size": 3.1, "mean_absolute_difference_in_changes_between_members_as_percent_of_their_mean_size": 4.2}}}, {"quantity": "the lasting energy of the relaxed slab and of all that left it, in eV", "methods_and_checks": ["Single points in VASP on structures from one r²SCAN trajectory for each member, counted from the slab at rest and the projectile far away. All the methods share those structures, and what an impact leaves is partly chance, so their agreement doesn't make a jump between members a trend. No such energy has been checked against a measurement. The periodic cells are small, which can change what leaves and the damage. Such cells were tested against much larger ones with Ar, on a learned potential. Where either cell lost an atom off its top, both lost as many in about 70%. The counts of broken bonds differed by 28% of their mean. Bonds are judged by distance."], "members": [{"member": "a rearranged form of bare β-Si₃N₄(0001)", "note": "No bond is left broken or new."}, {"member": "β-Si₃N₄(0001) with 6.0 F and 6.0 NH per nm²", "r²SCAN": 4.95, "r²SCAN+rVV10": 4.98, "PBEsol": 5.05, "RPBE": 4.67}, {"member": "β-Si₃N₄(0001) with 6.0 NH₂ and 6.0 NH per nm²", "note": "No bond is left broken or new. Its own record lists a doubt."}, {"member": "β-Si₃N₄(0001) with 6.0 OH and 6.0 NH per nm²", "note": "Its own record lists a doubt.", "r²SCAN": 4.57, "r²SCAN+rVV10": 4.6, "PBEsol": 4.5, "RPBE": 3.96}, {"member": "β-Si₃N₄(0001) with 6.0 Si–H and 6.0 NH per nm²", "note": "Its own record lists a doubt.", "r²SCAN": 9.76, "r²SCAN+rVV10": 9.8, "PBEsol": 9.2, "RPBE": 9.03}, {"member": "β-Si₃N₄(0001) with 6.0 NH₂ and 6.0 NH per nm², after adding 2.7 HCl per nm²", "note": "Its own record lists a doubt.", "r²SCAN": 12.17, "r²SCAN+rVV10": 11.97, "PBEsol": 11.2, "RPBE": 12.05}, {"member": "β-Si₃N₄(0001) with 6.0 NH₂ and 6.0 NH per nm², after 4.0 exchanges per nm² of NH₂ for F", "note": "Its own record lists a doubt.", "r²SCAN": 10.37, "r²SCAN+rVV10": 10.33, "PBEsol": 9.55, "RPBE": 9.12}, {"member": "β-Si₃N₄(0001) with 6.0 NH₂ and 6.0 NH per nm², after adding 5.3 HCl per nm²", "note": "The impact reaches the slab's back, so the slab wasn't relaxed. Its own record lists a doubt."}, {"member": "β-Si₃N₄(0001) with 6.0 NH₂ and 6.0 NH per nm², after 6.0 exchanges per nm² of NH₂ for Cl", "note": "Its own record lists a doubt.", "r²SCAN": 10.26, "r²SCAN+rVV10": 10.28, "PBEsol": 9.69, "RPBE": 9.32}], "agreement": {"margin": 0.3, "all methods": {"on_each_member's_sign": {"agree": 6, "disagree": 0}, "on_each_pair's_order": {"agree": 12, "disagree": 0, "too_close_to_tell": 3}}, "r²SCAN+rVV10 against r²SCAN": {"on_each_member's_sign": {"agree": 6, "disagree": 0}, "on_each_pair's_order": {"agree": 14, "disagree": 0, "too_close_to_tell": 1}, "mean_difference": -0.02, "mean_absolute_difference_as_percent_of_the_mean_size": 0.7, "mean_absolute_difference_in_changes_between_members_as_percent_of_their_mean_size": 2.6}, "PBEsol against r²SCAN": {"on_each_member's_sign": {"agree": 6, "disagree": 0}, "on_each_pair's_order": {"agree": 14, "disagree": 0, "too_close_to_tell": 1}, "mean_difference": -0.482, "mean_absolute_difference_as_percent_of_the_mean_size": 5.9, "mean_absolute_difference_in_changes_between_members_as_percent_of_their_mean_size": 13.9}, "RPBE against r²SCAN": {"on_each_member's_sign": {"agree": 6, "disagree": 0}, "on_each_pair's_order": {"agree": 12, "disagree": 0, "too_close_to_tell": 3}, "mean_difference": -0.655, "mean_absolute_difference_as_percent_of_the_mean_size": 7.5, "mean_absolute_difference_in_changes_between_members_as_percent_of_their_mean_size": 14.2}}}]}